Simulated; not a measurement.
{"formula": "Sr5Ge2Te2", "space_group": "Cmce", "property": "Bader charges", "method": {"name": "r²SCAN+rVV10, with Bader's analysis of the density", "program": "our DFT code", "known_error": "In our tests on over 100 crystals, our DFT code's and VASP's mean charges of an element differed by 0.01 e in the median, and by about 0.3 e at most, in perchlorates, where our DFT code's match a calculation with all the electrons."}, "notes": ["Sites are numbered by element in the order of the structure's list, and are given only where an element's atoms differ by 0.05 e or more.", "A Bader charge is not an oxidation state: in a salt it's usually smaller, and in an alloy it also counts how the atoms share the space.", "Our own script averages the atoms' charges, and gives any maximum of the density on a bond between two like atoms of a non-metal or metalloid to those atoms.", "The values leave out spin–orbit coupling.", "The remaining notes are on the crystal's structure and ground state.", "Without spin–orbit coupling, a narrow gap in r²SCAN+rVV10 of a compound of Sb, Te, Hg or Tl can be too wide as well as too narrow."], "structure": {"cell": {"a": 16.608, "b": 8.407, "c": 8.417}, "sites": [["Sr", "4a", 0, 0, 0], ["Sr", "16g", 0.1302, 0.17, 0.3315], ["Ge", "8f", 0, 0.1153, 0.6149], ["Te", "8d", 0.2053, 0, 0]], "relaxed_in": "r²SCAN+rVV10", "starting_structure": "a guess, made by putting other elements into another crystal's structure, and relaxing or resizing it with learned potentials"}, "values": {"mean_charges_e": {"Sr": 1.36, "Ge": -1.88, "Te": -1.53}, "charges_of_unlike_sites_e": {"Sr1": 1.31, "Sr2": 1.38}, "mean_basin_volumes_Å3": {"Sr": 21.3, "Ge": 42.3, "Te": 51.4}}, "ground_state": {"method": "r²SCAN+rVV10", "program": "our DFT code", "energy_above_hull_meV_per_atom": 0, "magnetic_order": "none"}, "run_times": {"this_property": ["Our DFT code, r²SCAN+rVV10 single point with Bader charges (18 atoms, 90 k-points): 20 s on 16 vCPUs (AMD EPYC)."]}}